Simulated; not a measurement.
{"formula": "Fr2KCdF6", "space_group": "Fm-3m", "property": "band gap", "method": {"name": "HSE06, without phonons or spin–orbit coupling", "program": "dft", "known_error": "We have no test on such magnets, and in our tests on 44 magnetic insulators of 3d metals HSE06 missed the measured gap by 0.7 eV on average."}, "notes": ["The least direct gap is taken within one spin.", "HSE06's band edges were sought on its k-mesh, at points where the ground state's bands lie at or near their edges, and where its own levels pointed to a narrower gap. So a place that symmetry doesn't fix is usually taken from those bands, and is only rough.", "HSE06 with spin–orbit coupling isn't set up here for magnets.", "Spin–orbit coupling, which is left out, may change this gap.", "Coordinates of k are in the reciprocal axes of the conventional cell.", "The remaining notes are on the crystal's structure and ground state.", "Nearly all the compounds of Fr from which the hull is built are copies of like elements' compounds, so a missing competing phase is likelier than usual.", "Without a U, r²SCAN can turn an insulating oxide or halide with moments into a metal.", "r²SCAN can give a metal moments that are too large, or that the real one lacks, and can choose the wrong order."], "caution": "The crystal's structure or ground state is in some doubt; see the notes after the results.", "structure": {"cell": {"a": 9.372}, "sites": [["Fr", "8c", 0.25, 0.25, 0.25], ["K", "4a", 0, 0, 0], ["Cd", "4b", 0.5, 0.5, 0.5], ["F", "24e", 0.2718, 0, 0]], "relaxed_in": "r²SCAN", "starting_structure": "a guess, made by putting other elements into another crystal's structure, with its cell estimated from like compounds, by learned potentials and a fit to DFT's volumes"}, "values": {"band_gap_eV": 0.28, "gap_type": "indirect", "valence_top_at": "L", "conduction_bottom_at": "X", "least_direct_gap_eV": 0.44, "least_direct_gap_at": "near k = (0.62, 0.62, 0)", "band_gap_with_spin_orbit_eV": null, "sizes_of_the_largest_moments_within_atomic_spheres_μB": {"F": 0.26, "Cd": 0.22}}, "ground_state": {"method": "r²SCAN", "program": "dft", "energy_above_hull_meV_per_atom": 0, "band_gap_eV": 0.0, "band_gap_with_spin_orbit_eV": 0.0, "magnetic_order": "ferromagnetic", "kind_of_order_is_decided_in_this_method": false}, "notes_on_the_results": {"notes": ["Both edges belong to the minority spin.", "The remaining notes are on the crystal's structure and ground state.", "The crystal's relaxation began in space group I4/m with 10 atoms in the primitive cell, and ended within 0.03 Å of the higher symmetry of space group Fm-3m.", "The magnetic order is undecided, since the lowest states are too close to rank with confidence.", "The Cd ions lie on a symmetry axis and, by a rough count from the net moment, may have their d level partly filled. Uniform strains that split it led to no clearly lower state, but no run started from a Jahn–Teller distortion that alternates from ion to ion. So r²SCAN could have missed a gap that needs such a distortion, or an order of the orbitals or charges."]}, "run_times": {"this_property": ["HSE06 single point with band energies, 3 runs (10 atoms, 4×4×4 k-mesh, spin-polarised): from 57 s (bands at 3 k-points) to 66 s (bands at 15 k-points) on 32 vCPUs (Intel Xeon), summing to 3.0 min."]}}